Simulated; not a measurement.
{"formula": "Ra2CuO3", "space_group": "Immm", "property": "magnetic ground state among collinear orders", "method": {"name": "r²SCAN", "program": "dft", "known_error": "On insulators without a U in our tests, it told rightly whether a magnet has a net moment or is an antiferromagnet in 124 of 135, missed measured ordered moments by 0.4 μB on average, and gave an order to 9 of 22 that really have none."}, "notes": ["The moments are spins alone, and a site's is that within a sphere whose radius is about 0.4 of its atom's shortest bond.", "A label such as O2 counts that element's sites, in the structure's order.", "The values with spin–orbit coupling rest on a further run, with no atom moved and the spins started along c. All the others leave it out.", "Nearly all the compounds of Ra from which the hull is built are copies of like elements' compounds, so a missing competing phase is likelier than usual."], "caution": "Some of these results are doubtful; see the notes after them.", "values": {"magnetic_order": "antiferromagnetic", "kind_of_order_is_decided_in_this_method": true, "net_moment_μB_per_formula_unit": 0.0, "site_moments_μB": {"Cu": [0.4, -0.4], "O2": [0.04, -0.04]}, "with_spin_orbit": {"sizes_of_spin_moments_μB": {"Cu": 0.4}}, "without_it_on_the_same_k_points": {"sizes_of_spin_moments_μB": {"Cu": 0.4}}, "list_of_orders": [{"order": "the ground state's order (spins opposed in all of the Cu–Cu pairs at 3.92 Å and all at 4.21 Å)", "energy_meV_per_magnetic_atom": -53}, {"order": "spins opposed in none of the Cu–Cu pairs at 3.92 Å and all at 4.21 Å", "energy_meV_per_magnetic_atom": -53}, {"order": "no moments", "energy_meV_per_magnetic_atom": 0}]}, "structure": {"cell": {"a": 3.925, "b": 4.203, "c": 13.406}, "sites": [["Ra", "4i", 0, 0, 0.3551], ["Cu", "2a", 0, 0, 0], ["O", "2d", 0.5, 0, 0.5], ["O", "4i", 0, 0, 0.1426]], "relaxed_in": "r²SCAN", "starting_structure": "a guess, made by putting other elements into another crystal's structure, with its cell estimated from like compounds, by learned potentials and a fit to DFT's volumes"}, "ground_state": {"method": "r²SCAN", "program": "dft", "energy_above_hull_meV_per_atom": 0}, "notes_on_the_results": {"notes": ["By their coarse meshes of k-points, the list's energies can be several meV off.", "Spins are opposed in all of the Cu–Cu pairs at 3.93 Å and in all at 4.20 Å. The spins form alternating (110) layers, 2.9 Å apart. The pairs that O bridges at over 140° are Cu–O–Cu at 4.20 Å (180°), all opposed.", "This is the lowest state found from eight collinear starts. The list's distances and energies, per Cu, are from rougher runs with fewer k-points, on the structure relaxed from parallel spins. With the two compared states relaxed and with the full k-points, this state lies 43 meV per Cu below the state without moments. In the list, the state at 0 is a metal.", "Without a U, the gap in r²SCAN of a compound with moments on an open d shell can be several times too narrow."]}}